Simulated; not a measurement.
{"reaction": "InF3 + HN(CH3)2 → In(N(CH3)2)F2 + HF", "what": "Protolysis in the gas: the N(CH3)2 of HN(CH3)2 takes the place of F on In, and that leaves with its H.", "about": "One reaction of two uncharged molecules in the gas. The first is a precursor for atomic layer or chemical vapour deposition, a fragment of one or the product of its earlier exchanges, and the other a co-reactant, etchant, by-product or radical that it may meet. Such reactions run where doses overlap, and are only analogues of those on a surface. The reaction was listed by rule, so the same pair may react faster in another way, and its molecules may never have been made. Each is taken as a monomer, though some, such as BH3 and many of Al's, dimerise. Formulas show which atoms are joined, and no multiple bonds.", "method": {"program": "PySCF 2.15.1, in Gaussian basis sets with density fitting. Elements beyond Kr have scalar-relativistic core potentials, and lighter ones no relativity.", "search": "The learned potential OrbMol-v2 searched each molecule's shapes, conformers and spins. It sought the path from random guesses with the bonds half made, and by drawing the free molecules together, and followed each saddle down on both sides. Isomers of one complex are taken to interconvert freely.", "structures": "The lowest few forms of each molecule and the lowest path's saddles were relaxed in ωB97X-D3(BJ), in def2-TZVP with def2-SVP on C and H. So were that path's intermediates, and the reactants' complex and the deepest one where the potential binds them by over 34 kJ/mol, in one whole spin. That functional also gave the harmonic vibrations (by finite differences), the dipoles, the Mayer bond orders and the Hirshfeld charges, whose free atoms are spherical, spin-restricted Hartree–Fock ones.", "energies": "Single points on those structures in def2-TZVPD, with no counterpoise correction. ωB97M-V is the main method, and each molecule has the spin that is lowest in it. Open shells are unrestricted, and so is a singlet saddle, pair's complex or molecule with a partly filled d shell, where ωB97X-D3(BJ) finds that lower. Those states were tested for stability only in that functional, from which the others start. The d⁰ molecules of Cr, Ru and Os were tested too, unless a doubt says otherwise, but are taken as open shells only where all four functionals prefer that by 8 kJ/mol or more, since exact exchange favours it. Other singlet molecules are restricted and untested. r²SCAN has no exact exchange, and usually puts barriers too low. Spin–orbit coupling is left out, but for the levels of free O, OH and halogen atoms, which are from separate first-order PBE0 runs in our DFT code.", "CCSD(T)": "On restricted Hartree–Fock orbitals with a frozen core, in def2-TZVPP, plus MP2's change on going to def2-QZVPP. It isn't extrapolated to a complete basis. Transition metals' outer s and p shells, and the d shells of Ga to Br and In to I, are correlated in these valence bases with no counterpoise correction, which overbinds their saddles and complexes (by up to 26 kJ/mol, or 39%, in a few tests in MP2).", "thermal_terms": "Ideal gases at 1 bar, of rigid rotors with unscaled harmonic vibrations, each in one conformer. The entropy of modes under about 100 cm⁻¹ is damped by Grimme's formula. All the methods share these terms.", "rates": "Transition-state theory from the free reactants over each saddle, with Eckart's tunnelling. That is in series with their meeting, as hard spheres 5 Å across, and with the products' parting, by detailed balance with such a meeting (or for a single product, with its falling apart at kT/h). They're forward rates, in the limit of high pressure, with any complex in a steady state. An error of 10 kJ/mol changes one eightfold at 300 °C. The shared entropies' error can be tenfold too, and isn't in the spread."}, "known_errors": ["Against measurements on small molecules, ωB97M-V missed three of our five marks. Its reaction enthalpies are off by 7 kJ/mol on average (8%) in 27 cases with no transition metal, which passed, and by 20 (24%) in 14 with one, which missed. Its 16 rates of abstraction are off threefold on average, which passed. Its 12 other rates are off twentyfold, and their changes between like cases by 106%, which missed. The worst are its only two of transition metals: Ti(NMe2)4 with NH3 is ten million times too slow, for no known reason, and Fe(CO)4 with H2, which changes spin, 20,000 times too fast. Its 20 activation energies are off by 7 kJ/mol (42%), which missed. In that order CCSD(T), which lacks that Ti case, is off by 6%, 16%, elevenfold, eightfold and 21%. Four more cases have no calculated rate. Nearly all the rates are of silanes and germanes, and none is of Mo, W, Ru, Rh or Ir, nor of an exchange between centres, a silylation, an addition to an oxo or a transfer of O.", "In 47 random cases with a rate, most of them small, a separate search from other random starts gave one over ten times higher in 1 (2%), by 300,000 times, and over ten times lower in 2.", "DFT refines only the potential's lowest saddle for a stage, unless that fails. "], "molecules": {"InF3": {"spin": "singlet", "reacting_bonds": ["In–F 1.92 Å, order 0.91"], "charges_e": ["In +0.99"], "dipole_D": 0.01, "symmetry_number": 6}, "HN(CH3)2": {"spin": "singlet", "reacting_bonds": ["H–N 1.01 Å, order 0.98"], "dipole_D": 1.07, "symmetry_number": 1}, "In(N(CH3)2)F2": {"spin": "singlet", "reacting_bonds": ["In–N 1.97 Å, order 1.12"], "charges_e": ["In +0.83"], "dipole_D": 3.84, "symmetry_number": 2}, "HF": {"spin": "singlet", "reacting_bonds": ["H–F 0.93 Å, order 0.97"], "dipole_D": 1.9, "symmetry_number": 1}}, "reaction_enthalpy_at_298_K_kJ_mol": {"ωB97M-V": 28.6, "PW6B95-D3(BJ)": 28.5, "PBE0-D3(BJ)": 25.1, "r²SCAN-D4": 32.6, "CCSD(T)": 17.3, "range": "15.3 kJ/mol, 58% of their mean size", "signs": "agree"}, "of_which_zero_point_kJ_mol": -9.0, "reaction_entropy_at_298_K_J_mol_K": -14.0, "ωB97M-V_reaction_free_energy_at_1_bar_kJ_mol": {"100 °C": 34.6, "200 °C": 36.7, "300 °C": 38.9, "400 °C": 40.9}, "paths": [{"whole_spin": "singlet", "tries": 64, "path": "The lowest found. A lower one may exist.", "stages": [{"no_barrier": "On the potential the free products can fall together into the reactants' complex with no barrier. ωB97X-D3(BJ) single points at 22 places on that approach, from +1 to -216 kJ/mol over those molecules in their lowest spins, show none over 4 kJ/mol, though one between two of them wouldn't show, and that functional and basis tend to bind more than ωB97M-V does."}], "lowest_complexes_found": [{"what": "the reactants' complex", "enthalpy_over_the_free_reactants_at_298_K_kJ_mol": {"ωB97M-V": -160.3, "PW6B95-D3(BJ)": -152.9, "PBE0-D3(BJ)": -156.4, "r²SCAN-D4": -160.2, "range": "7.4 kJ/mol, 5% of their mean size", "signs": "agree"}, "entropy_at_298_K_J_mol_K": -153.6, "parting": ["In–F 1.95 Å, order 0.82", "H–N 1.02 Å, order 0.95"], "forming": ["In–N 2.23 Å, order 0.45", "H–F 3.35 Å, order 0.00"], "charge_on_the_first_reactants_atoms_e": -0.36}]}], "rates": {"no_saddle": "The methods enter only by the reaction's free energy, so their agreement says nothing of the rate's error.", "°C": [100, 200, 300, 400], "log10_rate_constant_cm3_per_molecule_and_s": {"ωB97M-V": [-14.1, -13.3, -12.7, -12.3], "PW6B95-D3(BJ)": [-14.1, -13.3, -12.7, -12.3], "PBE0-D3(BJ)": [-13.6, -12.9, -12.4, -12.1], "r²SCAN-D4": [-14.7, -13.7, -13.1, -12.6], "CCSD(T)": [-12.5, -12.0, -11.7, -11.5], "range": [2.2, 1.7, 1.4, 1.1]}, "ωB97M-V_log10_chance_per_collision": [-4.7, -3.9, -3.4, -3.0], "ωB97M-V_limited_at_300_°C_by": "the products' parting, so this is only a ceiling, and the need to line up can make the real rate far lower"}, "doubts": ["Some of these results are doubtful; see the notes after them."], "notes_on_the_results": {"doubts": ["At 100 °C and 1 bar a complex's free energy in ωB97M-V is 102 kJ/mol under both the free reactants' and the products'. So once collisions have cooled it the pair can be held there, and the products may come far more slowly than this rate, which counts only free reactants."]}, "run_times": ["search over shapes, conformers and spins, with the learned potential OrbMol-v2, 4 runs (2 to 12 atoms): 12 to 27 s each on 4 vCPUs (AMD EPYC).", "ωB97X-D3(BJ) relaxations and vibrations, and single points in four functionals, in PySCF, 3 runs (2 to 10 atoms): 10 to 95 s each on 4 vCPUs (AMD EPYC).", "ωB97X-D3(BJ) relaxations and vibrations, and single points in four functionals, in PySCF (12 atoms): 408 s on 8 vCPUs (Intel Xeon).", "search for a reaction's path, with the learned potential OrbMol-v2 (14 atoms): 275 s on 16 vCPUs (AMD EPYC).", "ωB97X-D3(BJ) single points along a path, in PySCF (14 atoms): 195 s on 8 vCPUs (AMD EPYC).", "ωB97X-D3(BJ) relaxation of a complex, its vibrations, and single points in four functionals, in PySCF (14 atoms): 570 s on 8 vCPUs (AMD EPYC).", "CCSD(T) in a triple-zeta basis, and MP2 in that and a quadruple-zeta one, in PySCF, 3 runs (2 to 10 atoms): 4 to 91 s each on 4 vCPUs (AMD EPYC).", "CCSD(T) in a triple-zeta basis, and MP2 in that and a quadruple-zeta one, in PySCF (12 atoms): 1,279 s on 16 vCPUs (AMD EPYC)."]}